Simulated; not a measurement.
{"material": "P3₁21 GaPO₄(0001) on P6₃mc BeO(11-20)", "family": "junctions of semiconductors and insulators", "design": {"substrate": "BeO", "film": "GaPO4", "fit": 1}, "method": "One abrupt interface between two stoichiometric slabs in vacuum, at 0 K, with the film strained to the substrate. Indices are on the axes of each space group's standard setting. Each crystal was relaxed beforehand in r²SCAN+rVV10 in VASP. The learned potential PET-MAD ranked its faces and endings, and with D3 chose the arrangement, and but for magnetic metals and some other magnets set the film's thinning and inner displacements and each slab's far face, which DFT holds as they are. r²SCAN+rVV10 in our DFT code (PAW, 480 eV, dipole correction) relaxed up to 6 Å on each side of the interface, and the same atoms of each slab alone, for up to three pairs of endings. The values are those of the pair with the highest work of separation less the cost of its two cuts, which is the potential's less what the bare slabs gain in DFT. Band edges are those of the unstrained bulk crystals in HSE06, plus any spin–orbit shift from r²SCAN in VASP, lined up by the atoms' potentials in each slab's middle, and followed to the interface along any field there.", "check_against_measurements": {"summary": "The valence offsets were compared with published measurements on 103 pairs, whatever face was measured, and the conduction offsets on 40, many of them derived from measured gaps. They were 0.91 and 0.93 eV off (root mean square). Half of the valence offsets were within 0.38 eV, but 19 missed by over 1 eV, and the worst by 3.9 eV. Sorted afterwards, those with a face that is said to be made neutral by a partly filled plane, or with a warning of a field, did no better than predicting no change, and those with a gap of over 6 eV were about 1.2 eV off. The work and the dipole are unchecked. About a fifth of the library was added after this comparison: most of its magnets, ordered alloys and semimetals, every crystal of over 24 atoms, and those with Pr, Nd or a noble gas.", "properties": {"valence offset": {"bar": "missed, with a mean error in a change of 0.92 eV, against a bar of 0.35 and 1.76 for predicting no change", "least_change_taken_as_resolved": "0.95 eV"}, "conduction offset": {"bar": "missed, with a mean error in a change of 0.70 eV, against a bar of 0.35 and 1.42 for predicting no change", "least_change_taken_as_resolved": "0.95 eV"}}}, "warnings": ["Nothing tests how far the two crystals would react in time, or whether this interface could be grown. Other faces, endings or oxygen contents can give very different values."], "caution": "Some of these results are doubtful; see the notes after them.", "substrate": {"formula": "BeO", "space_group": "P6_3mc", "lattice_lengths_A": [2.689, 2.689, 4.366], "face": "(11-20)", "cells_in_the_ending": 1, "outer_planes_before_relaxing": "Be₂O₂, Be₂O₂ at 1.3 Å, Be₂O₂ at 2.7 Å", "on_the_relaxed_bare_face": "each element's outermost atom lies at a depth of 0.0 Å for O and 0.2 Å for Be", "hse06_gap_eV": 9.59, "r2scan_rvv10_gap_without_spin_orbit_coupling_eV": 8.51, "spin_orbit_coupling_included": false, "bare_ionisation_energy_eV": 8.56, "bare_electron_affinity_eV": -1.03}, "film": {"formula": "GaPO4", "space_group": "P3_121", "lattice_lengths_A": [4.842, 4.842, 11.032], "face": "(0001)", "cells_in_the_ending": 2, "outer_planes_before_relaxing": "Ga, O₂ at 0.6 Å, O₂ at 1.4 Å, P₂ at 1.8 Å", "on_the_relaxed_bare_face": "each element's outermost atom lies at a depth of 0.0 Å for O, 1.2 Å for Ga and 1.3 Å for P", "note": "The lattice lengths are the unstrained crystal's, and the bare levels the strained film's.", "hse06_gap_eV": 6.71, "r2scan_rvv10_gap_without_spin_orbit_coupling_eV": 5.38, "spin_orbit_coupling_included": true, "bare_ionisation_energy_eV": 10.98, "bare_electron_affinity_eV": 4.27}, "fit": "2 cells of GaPO₄(0001) on 2 of BeO(11-20), with [1-210] along [1-100], in 40.7 Å² and 168 atoms; the film is strained by +4.1% and −3.8% in the plane and +0.2% along its normal", "values": {"valence_offset_eV": -0.53, "conduction_offset_eV": -3.42, "work_of_separation_J_per_m2": 1.24, "shortest_distance_across_A": 1.61, "interface_dipole_eV": 1.89, "alignment": "staggered (type II), with the lower conduction edge in GaPO₄ and the higher valence edge in BeO"}, "standard_errors": {}, "definitions": {"valence_offset_eV": "The film's valence edge less the substrate's.", "conduction_offset_eV": "The film's conduction edge less the substrate's.", "work_of_separation_J_per_m2": "The energy to part the interface into two relaxed slabs, with the film still strained.", "shortest_distance_across_A": "The shortest distance between an atom of the substrate and one of the film.", "interface_dipole_eV": "How far joining raises the film's levels against the substrate's, from where a common vacuum level puts them."}, "search": ["the learned potential PET-MAD, with D3's dispersion, relaxed 32 placings, and has a work of separation of 1.25 J/m² for this one", "BeO ends, before relaxing and in one cell of its face, in Be₂O₂, Be₂O₂ at 1.3 Å, Be₂O₂ at 2.7 Å", "GaPO₄(0001) is made neutral by a partly filled outer plane, and ends, before relaxing and in 2 cells of its face, in Ga, O₂ at 0.6 Å, O₂ at 1.4 Å, P₂ at 1.8 Å", "GaPO₄ is chiral, and the search may have laid it in either hand"], "other_endings": [], "bonding": "shortest distance across 1.61 Å (O–Be, the film's atom first); contacts within 1.17 times their covalent radii and 0.7 Å of both atoms' shortest: O–Be 7.4 per nm² at 1.61–1.89 Å, Ga–O 4.9 per nm² at 1.98–1.99 Å, Ga–Be 4.9 per nm² at 2.35–2.46 Å", "structure": {"cell_A": [[0.0, 4.657, 0.0], [-8.732, 0.0, 0.0], [0.0, 0.0, 50.4]], "symbols": "Be Be O O Be Be O O Be Be O O Be Be O O Be Be O O Be Be O O Be Be O O Be Be O O Be Be O O Be Be O O Be Be O O Be Be O O Be Be O O Be Be O O Be Be O O Be Be O O Be Be O O Be Be O O Be Be O O Be Be O O Be Be O O Be Be O O Be Be O O Be Be O O Ga O O O O P P O O O O Ga Ga O O O O P P O O O O Ga Ga O O O O P P O O O O Ga Ga O O O O P P O O O O Ga Ga O O O O P P O O O O Ga Ga O O O O P P O O O O Ga", "substrate_atoms": 96, "positions_from_the_learned_potential_A": [[-0.11, 0.61, 6.73], [-2.29, 4.05, 6.73], [-1.61, 0.76, 6.55], [-3.79, 3.9, 6.55], [-8.73, 3.09, 7.81], [-2.18, 1.57, 7.82], [-1.65, 3.11, 7.85], [-3.83, 1.55, 7.85], [-0.0, 0.77, 9.22], [-2.19, 3.89, 9.22], [-1.65, 0.78, 9.2], [-3.83, 3.88, 9.2], [-0.0, 3.1, 10.54], [-2.18, 1.55, 10.54], [-1.65, 3.1, 10.54], [-3.83, 1.55, 10.54], [-0.0, 0.78, 11.89], [-2.18, 3.88, 11.89], [-1.65, 0.78, 11.89], [-3.83, 3.88, 11.89], [-0.0, 3.1, 13.23], [-2.18, 1.55, 13.23], [-1.65, 3.1, 13.23], [-3.83, 1.55, 13.23], [-0.0, 0.78, 14.58], [-2.18, 3.88, 14.58], [-1.65, 0.78, 14.58], [-3.83, 3.88, 14.58], [-0.0, 3.1, 15.92], [-2.18, 1.55, 15.92], [-1.65, 3.1, 15.92], [-3.83, 1.55, 15.92], [-0.02, 0.78, 17.26], [-2.19, 3.88, 17.27], [-1.65, 0.77, 17.27], [-3.84, 3.87, 17.26], [-0.03, 3.13, 18.58], [-2.18, 1.55, 18.64], [-1.65, 3.1, 18.58], [-3.82, 1.54, 18.58], [-0.06, 0.8, 19.93], [-2.22, 3.86, 20.0], [-1.63, 0.75, 19.98], [-3.85, 3.85, 19.97], [-0.19, 3.2, 21.16], [-2.26, 1.58, 21.39], [-1.66, 3.04, 21.19], [-3.82, 1.51, 21.21], [-4.47, 0.61, 6.73], [-6.66, 4.05, 6.73], [-5.98, 0.76, 6.55], [-8.16, 3.9, 6.55], [-4.36, 3.09, 7.81], [-6.55, 1.57, 7.82], [-6.01, 3.11, 7.85], [-8.19, 1.55, 7.85], [-4.37, 0.77, 9.22], [-6.55, 3.89, 9.22], [-6.02, 0.78, 9.2], [-8.2, 3.88, 9.2], [-4.37, 3.1, 10.54], [-6.55, 1.55, 10.54], [-6.02, 3.1, 10.54], [-8.2, 1.55, 10.54], [-4.37, 0.78, 11.89], [-6.55, 3.88, 11.89], [-6.02, 0.78, 11.89], [-8.2, 3.88, 11.89], [-4.37, 3.1, 13.23], [-6.55, 1.55, 13.23], [-6.02, 3.1, 13.23], [-8.2, 1.55, 13.23], [-4.37, 0.78, 14.58], [-6.55, 3.88, 14.58], [-6.02, 0.78, 14.58], [-8.2, 3.88, 14.58], [-4.37, 3.1, 15.92], [-6.55, 1.55, 15.92], [-6.02, 3.1, 15.92], [-8.2, 1.55, 15.92], [-4.35, 0.77, 17.26], [-6.55, 3.88, 17.25], [-6.02, 0.77, 17.24], [-8.19, 3.89, 17.26], [-4.35, 3.08, 18.63], [-6.55, 1.55, 18.52], [-6.02, 3.09, 18.61], [-8.2, 1.58, 18.62], [-4.3, 0.74, 19.98], [-6.55, 3.91, 19.93], [-6.0, 0.75, 19.87], [-8.19, 3.95, 19.94], [-4.28, 2.98, 21.36], [-6.59, 1.74, 20.83], [-5.99, 3.08, 21.29], [-8.04, 1.79, 21.36], [-2.04, 2.9, 42.59], [-4.71, 0.43, 43.85], [-0.53, 2.94, 43.63], [-2.59, 1.17, 42.61], [-6.92, 3.37, 42.53], [-4.03, 0.55, 42.57], [-8.23, 2.74, 42.46], [-3.6, 3.7, 41.97], [-8.28, 1.26, 42.03], [-4.79, 1.11, 41.34], [-0.56, 3.38, 41.29], [-4.6, 2.76, 40.61], [-0.19, 0.4, 40.58], [-6.15, 3.33, 39.9], [-1.77, 1.0, 39.91], [-3.37, 2.78, 39.22], [-7.75, 0.45, 39.18], [-2.21, 1.89, 38.73], [-6.58, 4.22, 38.73], [-5.39, 0.46, 38.32], [-1.03, 2.79, 38.32], [-2.62, 1.0, 37.57], [-6.98, 3.33, 37.57], [-4.2, 0.4, 36.93], [-8.57, 2.73, 36.93], [-4.02, 3.37, 36.31], [-8.38, 1.04, 36.31], [-4.74, 1.23, 35.38], [-0.38, 3.56, 35.38], [-4.55, 2.71, 35.04], [-0.18, 0.38, 35.04], [-5.94, 3.22, 34.62], [-1.57, 0.89, 34.62], [-3.54, 2.94, 33.91], [-7.91, 0.61, 33.91], [-2.2, 1.9, 33.22], [-6.57, 4.23, 33.22], [-5.24, 0.58, 32.52], [-0.87, 2.91, 32.52], [-2.83, 0.89, 31.82], [-7.19, 3.22, 31.82], [-4.21, 0.37, 31.4], [-8.58, 2.7, 31.4], [-4.07, 3.53, 31.07], [-8.44, 1.21, 31.07], [-4.71, 1.03, 30.1], [-0.34, 3.36, 30.1], [-4.57, 2.73, 29.49], [-0.21, 0.4, 29.49], [-6.16, 3.35, 28.86], [-1.79, 1.02, 28.86], [-3.4, 2.78, 28.09], [-7.76, 0.45, 28.09], [-2.24, 1.86, 27.66], [-6.63, 4.17, 27.65], [-5.53, 0.42, 27.1], [-1.07, 2.69, 27.14], [-2.67, 0.93, 26.54], [-7.14, 3.21, 26.56], [-4.23, 0.4, 25.82], [-8.7, 2.85, 25.7], [-3.91, 3.32, 25.39], [-8.33, 1.67, 24.17], [-4.54, 1.25, 24.23], [-0.79, 4.26, 24.85], [-4.55, 2.78, 24.1], [-0.52, 0.43, 23.59], [-6.06, 3.21, 24.15], [-1.69, 0.96, 22.87], [-3.91, 3.37, 22.88], [-8.37, 4.2, 22.65], [-7.19, 2.78, 22.84]], "relaxed_positions_A": [[-0.11, 0.61, 6.73], [-2.29, 4.05, 6.73], [-1.61, 0.76, 6.55], [-3.79, 3.9, 6.55], [-8.73, 3.09, 7.81], [-2.18, 1.57, 7.82], [-1.65, 3.11, 7.85], [-3.83, 1.55, 7.85], [-0.0, 0.77, 9.22], [-2.19, 3.89, 9.22], [-1.65, 0.78, 9.2], [-3.83, 3.88, 9.2], [-0.0, 3.1, 10.54], [-2.18, 1.55, 10.54], [-1.65, 3.1, 10.54], [-3.83, 1.55, 10.54], [-0.0, 0.78, 11.89], [-2.18, 3.88, 11.89], [-1.65, 0.78, 11.89], [-3.83, 3.88, 11.89], [-0.0, 3.1, 13.23], [-2.18, 1.55, 13.23], [-1.65, 3.1, 13.23], [-3.83, 1.55, 13.23], [-0.0, 0.78, 14.58], [-2.18, 3.88, 14.58], [-1.65, 0.78, 14.58], [-3.83, 3.88, 14.58], [-0.0, 3.1, 15.92], [-2.18, 1.55, 15.92], [-1.65, 3.1, 15.92], [-3.83, 1.55, 15.92], [-0.02, 0.78, 17.26], [-2.19, 3.88, 17.27], [-1.65, 0.77, 17.27], [-3.84, 3.87, 17.27], [-0.03, 3.13, 18.59], [-2.18, 1.55, 18.64], [-1.65, 3.1, 18.59], [-3.82, 1.53, 18.59], [-0.06, 0.79, 19.94], [-2.21, 3.86, 20.01], [-1.63, 0.75, 19.99], [-3.85, 3.85, 19.98], [-0.18, 3.2, 21.17], [-2.26, 1.58, 21.4], [-1.65, 3.04, 21.2], [-3.82, 1.51, 21.22], [-4.47, 0.61, 6.73], [-6.66, 4.05, 6.73], [-5.98, 0.76, 6.55], [-8.16, 3.9, 6.55], [-4.36, 3.09, 7.81], [-6.55, 1.57, 7.82], [-6.01, 3.11, 7.85], [-8.19, 1.55, 7.85], [-4.37, 0.77, 9.22], [-6.55, 3.89, 9.22], [-6.02, 0.78, 9.2], [-8.2, 3.88, 9.2], [-4.37, 3.1, 10.54], [-6.55, 1.55, 10.54], [-6.02, 3.1, 10.54], [-8.2, 1.55, 10.54], [-4.37, 0.78, 11.89], [-6.55, 3.88, 11.89], [-6.02, 0.78, 11.89], [-8.2, 3.88, 11.89], [-4.37, 3.1, 13.23], [-6.55, 1.55, 13.23], [-6.02, 3.1, 13.23], [-8.2, 1.55, 13.23], [-4.37, 0.78, 14.58], [-6.55, 3.88, 14.58], [-6.02, 0.78, 14.58], [-8.2, 3.88, 14.58], [-4.37, 3.1, 15.92], [-6.55, 1.55, 15.92], [-6.02, 3.1, 15.92], [-8.2, 1.55, 15.92], [-4.35, 0.77, 17.26], [-6.55, 3.88, 17.26], [-6.02, 0.77, 17.24], [-8.19, 3.89, 17.26], [-4.34, 3.08, 18.64], [-6.55, 1.55, 18.53], [-6.02, 3.09, 18.61], [-8.2, 1.58, 18.63], [-4.3, 0.75, 19.99], [-6.54, 3.91, 19.94], [-6.0, 0.75, 19.88], [-8.19, 3.95, 19.95], [-4.28, 2.99, 21.38], [-6.58, 1.73, 20.85], [-5.99, 3.08, 21.31], [-8.04, 1.79, 21.37], [-2.05, 2.9, 42.59], [-4.72, 0.43, 43.85], [-0.55, 2.94, 43.64], [-2.6, 1.17, 42.61], [-6.93, 3.37, 42.53], [-4.04, 0.55, 42.57], [-8.24, 2.74, 42.46], [-3.61, 3.7, 41.97], [-8.29, 1.26, 42.03], [-4.8, 1.11, 41.34], [-0.57, 3.38, 41.29], [-4.61, 2.76, 40.61], [-0.2, 0.4, 40.58], [-6.16, 3.33, 39.91], [-1.79, 1.0, 39.91], [-3.38, 2.78, 39.22], [-7.76, 0.45, 39.18], [-2.22, 1.89, 38.73], [-6.59, 4.22, 38.73], [-5.41, 0.46, 38.32], [-1.04, 2.79, 38.32], [-2.63, 1.0, 37.57], [-6.99, 3.33, 37.57], [-4.21, 0.4, 36.93], [-8.58, 2.73, 36.93], [-4.03, 3.37, 36.32], [-8.39, 1.04, 36.32], [-4.75, 1.23, 35.38], [-0.39, 3.56, 35.38], [-4.56, 2.71, 35.04], [-0.2, 0.38, 35.04], [-5.95, 3.22, 34.62], [-1.58, 0.89, 34.62], [-3.55, 2.94, 33.91], [-7.92, 0.61, 33.91], [-2.22, 1.9, 33.22], [-6.58, 4.23, 33.22], [-5.25, 0.58, 32.52], [-0.88, 2.91, 32.52], [-2.84, 0.89, 31.82], [-7.21, 3.22, 31.82], [-4.23, 0.37, 31.4], [-8.59, 2.7, 31.4], [-4.08, 3.53, 31.07], [-8.45, 1.21, 31.07], [-4.72, 1.03, 30.1], [-0.35, 3.36, 30.1], [-4.59, 2.73, 29.49], [-0.22, 0.4, 29.49], [-6.17, 3.35, 28.86], [-1.8, 1.02, 28.86], [-3.41, 2.78, 28.09], [-7.78, 0.45, 28.09], [-2.25, 1.86, 27.66], [-6.64, 4.17, 27.65], [-5.53, 0.42, 27.11], [-1.07, 2.7, 27.15], [-2.67, 0.94, 26.53], [-7.14, 3.21, 26.56], [-4.23, 0.4, 25.82], [-8.71, 2.84, 25.72], [-3.91, 3.33, 25.4], [-8.33, 1.66, 24.19], [-4.56, 1.26, 24.24], [-0.78, 4.25, 24.86], [-4.55, 2.8, 24.11], [-0.51, 0.43, 23.61], [-6.05, 3.24, 24.16], [-1.69, 0.96, 22.89], [-3.9, 3.37, 22.89], [-8.36, 4.2, 22.66], [-7.19, 2.77, 22.87]], "largest_force_eV_per_A": 0.026}, "notes_on_the_results": {"warnings": ["GaPO₄'s bare levels, and so the dipole, are those of its partly filled plane, and may be far from a real surface's. So may the line-up, where the crystals hardly bond.", "The joined cell has rearranged, moving an atom of Ga in GaPO₄ by 1.7 Å, and another search could end elsewhere.", "Alone, the slab of GaPO₄ has rearranged, moving an atom of Ga by 1.9 Å. Its bare levels are that slab's, and the work is measured against it."]}, "run_times": ["structure search with the learned potential PET-MAD and D3 (168 atoms): 449 s on 16 vCPUs (AMD EPYC).", "r²SCAN+rVV10 potentials and edges of a bulk crystal in our DFT code, 2 runs (4 to 18 atoms): 3 to 11 s each on 16 vCPUs (AMD EPYC).", "HSE06 band edges of a bulk crystal in our DFT code, 2 runs (4 to 18 atoms): 4 to 16 s each on 16 vCPUs (AMD EPYC).", "r²SCAN+rVV10 relaxation of a slab in our DFT code, 3 runs (72 to 168 atoms): 71 to 239 s each on 16 vCPUs (Intel Xeon).", "r²SCAN+rVV10 single point of a slab in our DFT code, 3 runs (72 to 168 atoms): 60 to 169 s each on 16 vCPUs (Intel Xeon)."]}